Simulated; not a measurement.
{"film": "amorphous In–Al–Zn oxide (In:Al:Zn = 3:1:2)", "defect": "an oxygen vacancy", "series": "Oxygen vacancies in amorphous In–Al–Zn oxide (In:Al:Zn = 3:1:2), from site to site", "method": "Plane-wave PAW DFT in our DFT code, at the one k-point (¼, ¼, ¼) and at the film's own fixed lattice. r²SCAN found the structures, with the middle of a smooth cutoff at 330 eV in the searches and then at 540 eV. HSE06, DD-PBE0 and HISS are single points at those structures, at 510 eV. DD-PBE0 has 1/ε∞ = 0.274 of exact exchange, by the film's calculated ε∞, and HISS is a double range-separated hybrid. An even number of electrons was relaxed without spin, and then tested for a lower magnetic state in r²SCAN, but in the hybrids only at saddles with a narrow gap. \"HSE06, relaxed\" is no single point, but has each structure converged again in HSE06. At each charge DFT relaxed starting structures about the site, and for a full shell that stayed there a learned potential proposed more. The lowest form at the site was taken, which needn't be the lowest in the cell. Where hops were searched, it then settled, step by step, into any lower minimum that it reaches with its electrons kept, either over less than 0.2 eV or, if that minimum is no hop away, by a way no higher than its lowest hop. Values are for the settled form unless they say otherwise. A vacancy lies at that O site of the perfect film which is left over when all O are matched to those by the least movement, so it can move while trapped electrons stay on some of the same metals. An ionised one often settles at another site, and its main level then includes that move. Annealing, which wasn't done, would let an ionised one find lower sites and the glass close up further about it, and so raise its levels. Where no other start held two electrons, some moved metals or an O by 1 to 3 Å to make room for them, and how fast such a form arises is unknown. A hop moves an O or H by over 1.5 Å to another site, or changes what an H is bonded to. It keeps any trapped electrons at every minimum and saddle on its way, and in r²SCAN has a barrier back of at least 0.15 eV. Its barrier is r²SCAN's highest saddle over the start, with no zero-point energy or correction for images. Where it has several, those within 0.1 eV of that one were tested too, and some lower ones, as where its prefactor is large. Its rate adds the waiting time over any of them that lengthens the wait by a quarter or more in some method. An untested one may still be the slowest. A rate is along that one way, and counts no time in any minimum but the start. A hop's end may fall further. A single hop may be undone, so these aren't the activation energies of diffusion. Climbing-image nudged elastic bands (NEBs) ran towards the likeliest neighbouring minima. A saddle was sought at each hump, and any that converged was relaxed down both sides, until saddles, or NEBs with no hump, joined the two ends, or a few rounds had run. The lowest hops found are given, with each sort of end in turn. Rates are from harmonic transition-state theory with quantum modes and no thermal expansion, times Skodje and Truhlar's tunnelling factor for a parabolic barrier. A prefactor is one saddle's rate divided by exp(−barrier/kT), so it includes the zero-point energy, which the barrier leaves out. Every method's rate has r²SCAN's prefactor, in which any other mode within 15 cm⁻¹ of zero counts as 15. The modes are the whole cell's, at the lower cutoff. Structures and charges are r²SCAN's. A metal counts as bonded to O and to H within 2.65 and 2.45 Å for In, 2.35 and 2.2 Å for Al and 2.5 and 2.25 Å for Zn. A bond to O is broken or made if it passes that by 0.15 Å on both sides. Coordinates are in Å from the O, the vacant site, the H or the middle of two H.", "film's_making": "The film is modelled by 6 cubic and periodic cells of 154 atoms, with no surface and no hydrogen of their own. They're fully oxidised (In at +3, Al at +3, Zn at +2), so no cation dopes them, and they have no carriers. A learned potential cooled each from a melt, at 30 K/ps from 1,900 to 700 K, at no pressure. Its cations began mixed at random, and cells so small can't show whether they would separate. r²SCAN relaxed the cells to zero pressure, though a cube keeps a shear stress, mostly of 1 to 2 GPa, and aged them: it put a vacancy (neutral, and +2) or a proton at each O, or a hydride beside each metal atom, relaxed, undid that and relaxed again, and kept forms that were over 0.04 eV lower with no O–O or metal–metal bond. A wider search can still find lower ones. A sputtered or ALD film isn't made so, and its structure may differ.", "known_errors": "A random sample of defects was repeated, across some tens of amorphous oxides of In or Sn with various other cations. At the same structures, 55 r²SCAN barriers differed in VASP by 0.04 eV (root mean square; 5% of their mean). Against the RPA at the same structures, 227 barriers differed by 14% of their mean in r²SCAN, 8% in HSE06, 7% in DD-PBE0 and 18% in HISS (root mean squares). On average r²SCAN's were 7% lower, and HISS's 7% higher. The following tests are of the same methods in amorphous In–Ga–Zn oxides, and not in this film. At 34 sites r²SCAN's search was repeated with twice the effort and another seed. Of their 50 lowest barriers, 37 stayed within 0.05 eV. The rest moved by a median of 24%, and three several-fold, mostly as the defect began in another form. At the full cutoff and with opposite finite differences, 12 hops' r²SCAN prefactors moved by 0.08 of a decade (root mean square; 20%), but the harmonic approximation itself wasn't tested. Converged again in cells eight times as large, in r²SCAN at the lower cutoff, 61 barriers moved by 0.10 eV (root mean square; 12% of their mean), and most where the defect rearranges the film widely. Nine more had saddles whose filled level lay over r²SCAN's conduction edge or within 0.3 eV of it, and at least four of those ionised. Even with their electrons kept at the defect, the nine fell by 25% on average (17% in HSE06 at those structures), and two by over 75%. ", "lab_check": "Nothing that this method gives for defects in this film has been checked against measurements. Against six measured amorphous oxides with Sn or Mg, HSE06's gaps were on average 31% too narrow, and HISS's and DD-PBE0's 12 and 15% off (root mean squares). What follows is of the same method in oxides of In, Ga and Zn alone. We found no measured barrier or rate that is known to be this defect's, so these values are unchecked. Models of films' anneals and transistors' drift that were built on like calculations have missed their tests against measurements.", "cell": {"atoms": "In33 Al11 Zn22 O88", "side_Å": 12.61, "film's_density_g/cm³": 5.88}, "site": "cell 5, site 90 (InAlZn2), an O that was chosen at random, apart from its cell's others", "charges": [{"charge": "+2", "start": {"vacant_O_site_in_the_perfect_film,_which_isn't_the_chosen_one": {"its_metals_(and_how_many_O_each_has)": "Al at 1.86 Å (5 O), In at 2.10 Å (4 O), In at 2.17 Å (6 O), In at 2.36 Å (6 O)", "Bader_charge_e": -1.42, "electron's_potential_energy_over_the_mean_at_O_eV": -0.03}}, "search": "22 relaxations at neighbouring places, 43 NEBs and 54 saddles", "hops": [{"hop": "the vacancy moves", "saddles_on_the_way": 3, "film's_change": {"furthest_move": "O by 2.11 Å", "move_over_0.5_Å": "4 O and 1 In", "bonds_broken": "4 In–O and 2 Zn–O", "bonds_made": "4 In–O and 1 Zn–O"}, "saddle": {"its_unstable_mode_moves_most": "O", "moving_O's_metals": "Al at 1.70 Å (4 O), Al at 1.71 Å (4 O)", "atoms_within_3.5_Å_of_the_moving_O_xyz": "O 0.00 0.00 0.00; Al -0.44 -0.80 -1.44; Al -0.84 0.72 1.31; O -2.51 0.22 1.16; O -0.14 0.10 2.83; O -0.76 0.31 -2.72; O 0.69 -2.02 -1.90; O -2.02 -1.64 -1.34; O 2.02 1.65 1.38; O -0.68 2.44 1.60; O 2.84 -1.15 -0.25; Al 1.81 -2.49 -0.65; In 1.73 2.66 -0.33; Zn -2.73 -1.62 0.49; In 0.79 -1.78 2.69; Zn 3.10 0.07 1.28; In -1.58 2.19 -2.15", "imaginary_wavenumber_cm⁻¹": 80}, "end": {"metals_about_the_emptied_site": "In2Al2"}, "end_over_the_start_eV": {"r²SCAN": 0.28, "HSE06": 0.39, "DD-PBE0": 0.41, "HISS": 0.47, "HSE06, relaxed": 0.36}, "barrier_eV": {"r²SCAN": 0.51, "HSE06": 0.59, "DD-PBE0": 0.6, "HISS": 0.6, "HSE06, relaxed": 0.56}, "barrier's_range_across_methods": {"eV": 0.09, "percent_of_their_mean": 16}, "repeats": [{"method": "Exact exchange with RPA correlation in our DFT code, on r²SCAN's orbitals, with a screening cutoff of 200 eV and at the same k-point and structures. The program warns of so coarse a mesh, but in one InGaZnO₄ cell a 2×2×2 one moved a level and two barriers by under 0.01 eV (about 1% of a barrier).", "barrier_eV": 0.66}], "zero-point_change_eV": 0.0, "other_saddles_that_slow_it": [{"over_r²SCAN's_highest_eV": {"r²SCAN": -0.1, "HSE06": -0.13, "DD-PBE0": -0.14, "HISS": -0.16}, "imaginary_wavenumber_cm⁻¹": 58, "zero-point_change_eV": 0.01, "prefactor_THz": {"100 °C": 7.6, "250 °C": 8.6, "400 °C": 9.1}}], "rates": {"100 °C": {"prefactor_THz": 29.0, "log10_of_the_rate_per_second": {"r²SCAN": 6.6, "HSE06": 5.5, "DD-PBE0": 5.4, "HISS": 5.4, "HSE06, relaxed": 5.9}, "range_in_decades": 1.2}, "250 °C": {"prefactor_THz": 32.0, "log10_of_the_rate_per_second": {"r²SCAN": 8.5, "HSE06": 7.8, "DD-PBE0": 7.7, "HISS": 7.7, "HSE06, relaxed": 8.1}, "range_in_decades": 0.8}, "400 °C": {"prefactor_THz": 34.0, "log10_of_the_rate_per_second": {"r²SCAN": 9.5, "HSE06": 9.0, "DD-PBE0": 8.9, "HISS": 9.0, "HSE06, relaxed": 9.2}, "range_in_decades": 0.6}}, "notes": ["Its rates count the other saddle given too, while the barrier and the prefactor beside them are those of r²SCAN's highest alone. A height over it is from single points at both saddles, as the search left them, with spin tested only at a narrow gap. Relaxed HSE06 takes HSE06's."]}, {"hop": "the vacancy moves", "saddles_on_the_way": 1, "film's_change": {"furthest_move": "O by 1.85 Å", "move_over_0.5_Å": "3 O and 2 In", "bonds_broken": "2 In–O and 1 Zn–O", "bonds_made": "2 In–O and 1 Al–O"}, "saddle": {"its_unstable_mode_moves_most": "O", "moving_O's_metals": "Al at 1.73 Å (4 O), In at 2.12 Å (5 O), In at 2.18 Å (4 O)", "atoms_within_3.5_Å_of_the_moving_O_xyz": "O 0.00 0.00 0.00; Al -0.08 -1.11 -1.33; In 1.80 0.96 0.56; In -0.91 -0.91 1.76; O 0.42 1.37 2.26; O -1.80 -1.40 -1.41; O 2.53 -0.26 -0.99; O -2.37 0.50 1.70; In -0.72 2.48 -1.44; O 0.44 -0.67 -2.97; O 1.29 2.26 -1.78; O 0.45 -2.79 -1.41; O 0.64 -1.16 3.16", "imaginary_wavenumber_cm⁻¹": 60}, "end": {"metals_about_the_emptied_site": "In2Al"}, "end_over_the_start_eV": {"r²SCAN": 0.98, "HSE06": 1.1, "DD-PBE0": 1.12, "HISS": 1.2, "HSE06, relaxed": 1.08}, "barrier_eV": {"r²SCAN": 1.16, "HSE06": 1.25, "DD-PBE0": 1.26, "HISS": 1.29, "HSE06, relaxed": 1.25}, "barrier's_range_across_methods": {"eV": 0.13, "percent_of_their_mean": 11}, "zero-point_change_eV": -0.03, "rates": {"100 °C": {"prefactor_THz": 47.0, "log10_of_the_rate_per_second": {"r²SCAN": -2.0, "HSE06": -3.1, "DD-PBE0": -3.3, "HISS": -3.8, "HSE06, relaxed": -3.2}, "range_in_decades": 1.8}, "250 °C": {"prefactor_THz": 46.0, "log10_of_the_rate_per_second": {"r²SCAN": 2.5, "HSE06": 1.7, "DD-PBE0": 1.6, "HISS": 1.2, "HSE06, relaxed": 1.6}, "range_in_decades": 1.3}, "400 °C": {"prefactor_THz": 46.0, "log10_of_the_rate_per_second": {"r²SCAN": 5.0, "HSE06": 4.3, "DD-PBE0": 4.3, "HISS": 4.0, "HSE06, relaxed": 4.3}, "range_in_decades": 1.0}}}, {"hop": "the vacancy moves", "saddles_on_the_way": 1, "film's_change": {"furthest_move": "O by 3.34 Å", "move_over_0.5_Å": "5 O and 5 In", "bonds_broken": "4 In–O and 2 Zn–O", "bonds_made": "5 In–O and 2 Al–O"}, "saddle": {"its_unstable_mode_moves_most": "O", "moving_O's_metals": "Zn at 2.01 Å (4 O), In at 2.04 Å (5 O), In at 2.29 Å (6 O)", "atoms_within_3.5_Å_of_the_moving_O_xyz": "O 0.00 0.00 0.00; Zn 1.50 0.29 -1.30; In -0.83 -1.86 -0.10; In -0.26 2.24 0.40; O 0.94 2.12 -1.31; Al -2.27 0.58 -1.56; O -1.81 -1.17 -1.86; O 0.03 -2.11 1.96; O -2.05 2.11 -0.74; Zn 1.99 -1.28 1.96; O 1.49 -1.12 -2.68; O 1.30 2.43 1.85; O -1.57 0.22 3.04; O 3.24 -0.06 1.15; Al -0.30 -1.00 3.30", "imaginary_wavenumber_cm⁻¹": 94}, "end": {"metals_about_the_emptied_site": "In2Zn2"}, "end_over_the_start_eV": {"r²SCAN": 0.19, "HSE06": 0.35, "DD-PBE0": 0.39, "HISS": 0.55, "HSE06, relaxed": 0.34}, "barrier_eV": {"r²SCAN": 1.24, "HSE06": 1.34, "DD-PBE0": 1.38, "HISS": 1.53, "HSE06, relaxed": 1.32}, "barrier's_range_across_methods": {"eV": 0.29, "percent_of_their_mean": 21}, "zero-point_change_eV": -0.04, "rates": {"100 °C": {"prefactor_THz": 23.0, "log10_of_the_rate_per_second": {"r²SCAN": -3.4, "HSE06": -4.8, "DD-PBE0": -5.3, "HISS": -7.3, "HSE06, relaxed": -4.4}, "range_in_decades": 3.9}, "250 °C": {"prefactor_THz": 20.0, "log10_of_the_rate_per_second": {"r²SCAN": 1.3, "HSE06": 0.3, "DD-PBE0": 0.0, "HISS": -1.4, "HSE06, relaxed": 0.6}, "range_in_decades": 2.8}, "400 °C": {"prefactor_THz": 18.0, "log10_of_the_rate_per_second": {"r²SCAN": 4.0, "HSE06": 3.2, "DD-PBE0": 2.9, "HISS": 1.8, "HSE06, relaxed": 3.4}, "range_in_decades": 2.2}}}]}, {"charge": "0", "start": {"vacant_O_site_in_the_perfect_film": {"its_metals_(and_how_many_O_each_has)": "Al at 1.76 Å (4 O), Zn at 1.97 Å (4 O), Zn at 1.99 Å (4 O), In at 2.32 Å (6 O)", "Bader_charge_e": -1.48, "electron's_potential_energy_over_the_mean_at_O_eV": -0.14}, "trapped_electrons": {"of_the_highest_filled_level": "Zn with 2 O has 19% (and gains 0.87 e), Zn with 3 O has 13% (and gains 0.32 e), Al with 3 O has 13% (and gains 0.21 e)", "closest_of_those_metals": "Zn–Zn at 2.48 Å, against 2.76 in the perfect film"}}, "search": "12 relaxations at neighbouring places, 15 NEBs and 17 saddles", "ionising": "It can give electrons to the conduction band. In r²SCAN the lowest such way found has its top 0.96 eV over the start. That is only an upper bound, and has no rate, since the band lies well over its true edge at this k-point. That way is lower than any hop that was found at this charge, so in r²SCAN it would probably ionise first.", "hops": [{"hop": "the vacancy moves", "saddles_on_the_way": 1, "film's_change": {"furthest_move": "O by 2.13 Å", "move_over_0.5_Å": "5 O, 3 In, 1 Zn and 1 Al", "bonds_broken": "3 In–O and 2 Zn–O", "bonds_made": "1 Al–O and 3 Zn–O"}, "saddle": {"its_unstable_mode_moves_most": "O", "moving_O's_metals": "Al at 1.73 Å (3 O), In at 2.08 Å (5 O), Zn at 2.29 Å (5 O), In at 2.62 Å (6 O)", "atoms_within_3.5_Å_of_the_moving_O_xyz": "O 0.00 0.00 0.00; Al -0.06 1.39 1.02; In -0.20 -2.02 -0.42; Zn 2.08 0.82 -0.51; In -0.61 0.19 -2.54; O 1.56 1.92 1.01; O -1.66 2.00 0.91; O 1.45 0.49 -2.44; O -1.53 -1.56 -1.95; O 3.01 -0.89 -0.23; O -2.16 -2.27 0.77; O -1.32 2.16 -2.09; O 1.36 -2.50 -1.92; O 0.93 -3.23 0.69", "imaginary_wavenumber_cm⁻¹": 93}, "end": {"trapped_electrons": {"of_the_highest_filled_level": "In with 3 O has 26% (and gains 0.79 e)"}, "metals_about_the_emptied_site": "In2AlZn"}, "end_over_the_start_eV": {"r²SCAN": 0.62, "HSE06": 0.63, "DD-PBE0": 0.68, "HISS": 0.74, "HSE06, relaxed": 0.6}, "barrier_eV": {"r²SCAN": 2.24, "HSE06": 2.27, "DD-PBE0": 2.31, "HISS": 2.41, "HSE06, relaxed": 2.26}, "barrier's_range_across_methods": {"eV": 0.17, "percent_of_their_mean": 7}, "repeats": [{"method": "Exact exchange with RPA correlation in our DFT code, on r²SCAN's orbitals, with a screening cutoff of 200 eV and at the same k-point and structures. The program warns of so coarse a mesh, but in one InGaZnO₄ cell a 2×2×2 one moved a level and two barriers by under 0.01 eV (about 1% of a barrier).", "barrier_eV": 2.27}], "zero-point_change_eV": 0.0, "rates": {"100 °C": {"prefactor_THz": 5.0, "log10_of_the_rate_per_second": {"HSE06": -18.0, "DD-PBE0": -18.4, "HISS": -19.8, "HSE06, relaxed": -17.8}, "range_in_decades": 2.0}, "250 °C": {"prefactor_THz": 5.4, "log10_of_the_rate_per_second": {"HSE06": -9.2, "DD-PBE0": -9.5, "HISS": -10.4, "HSE06, relaxed": -9.0}, "range_in_decades": 1.4}, "400 °C": {"prefactor_THz": 5.6, "log10_of_the_rate_per_second": {"HSE06": -4.3, "DD-PBE0": -4.5, "HISS": -5.3, "HSE06, relaxed": -4.2}, "range_in_decades": 1.1}}, "notes": ["At the saddle, in r²SCAN, the highest filled level lies over the conduction edge or within 0.3 eV of it, so in a larger cell the band may take its electrons.", "At the end, in r²SCAN and HSE06, the highest filled level lies over the conduction edge or within 0.3 eV of it, so in a larger cell the band may take its electrons."]}], "notes": ["The search went on past any minimum in which its electrons stayed on the same two metals, or in the same lone pair of a Sn, Sb or Ge, and counted that as its own site."]}], "note_on_the_runs": "A run of rough relaxations has up to four, with the time of all and the steps of the longest.", "run_times": ["rough r²SCAN relaxations of a search, in our DFT code, 10 runs (153 atoms): 117 to 1,561 s each on 4 vCPUs (AMD EPYC, Intel Xeon).", "rough r²SCAN bands, with their saddles and descents, in our DFT code, 58 runs (153 atoms): 313 to 7,123 s each on 4 vCPUs (AMD EPYC, Intel Xeon).", "r²SCAN saddle search and single point, in our DFT code, 5 runs (153 atoms): 228 to 487 s each on 8 vCPUs (AMD EPYC, Intel Xeon).", "single points in HSE06, DD-PBE0, HISS, with the search for lower states, in our DFT code, 8 runs (153 atoms): 38 to 118 s each on one H100.", "HSE06 saddle search and single point, in our DFT code, 4 runs (153 atoms): 27 to 43 s each on one H100.", "r²SCAN relaxation and single point, in our DFT code, 4 runs (153 atoms): 161 to 531 s each on 8 vCPUs (AMD EPYC, Intel Xeon).", "HSE06 relaxation and single point, in our DFT code, 4 runs (153 atoms): 22 to 34 s each on one H100.", "the whole cell's rough r²SCAN force constants, by finite differences, in our DFT code, 7 runs (153 atoms): 146 to 199 s each on one H100.", "single point with r²SCAN, then the RPA, in our DFT code, 4 runs (153 atoms): 79 to 84 s each on one H100.", "single points in r²SCAN, HSE06, DD-PBE0, HISS, with the search for lower states, in our DFT code, 2 runs (153 atoms): 39 to 50 s each on one H100."]}